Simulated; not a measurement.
{"formula": "RaAl(BO3)F2", "space_group": "P-62c", "property": "effective masses", "method": {"name": "r²SCAN without spin–orbit coupling or phonons, as the bare bands' conductivity masses, averaged over each edge's carriers at 300 K", "program": "The DFT code and BoltzTraP2 26.3.1"}, "notes": ["A carrier's mass is the harmonic mean over directions.", "The distance to the next band is the least at one k-point, among the states within 0.1 eV of the edge.", "Spin–orbit coupling on its heavy atoms can change the masses markedly.", "The remaining notes are on the crystal's structure and ground state.", "Nearly all the compounds of Ra from which the hull is built are copies of like elements' compounds, so a missing competing phase is likelier than usual.", "The gap in r²SCAN is typically 20 to 30% too narrow, by our tests."], "caution": "Some of these results are doubtful; see the notes after them.", "structure": {"cell": {"a": 4.945, "c": 9.661}, "sites": [["Ra", "2a", 0, 0, 0], ["Al", "2c", "1/3", "2/3", 0.25], ["B", "2d", "2/3", "1/3", 0.25], ["O", "6h", 0.3908, 0.054, 0.25], ["F", "4f", "1/3", "2/3", 0.059]], "relaxed_in": "r²SCAN", "starting_structure": "a guess, made by putting other elements into another crystal's structure, with its cell estimated from like compounds, by learned potentials and a fit to DFT's volumes"}, "values": {"electron_mass_mₑ": 0.42, "electron_density_of_states_mass_mₑ": 0.41, "effective_density_of_conduction_states_at_300_K_per_cm3": 6.7e+18, "conduction_bottom_at": "Γ", "distance_to_the_next_conduction_band_eV": 1.72, "hole_mass_mₑ": 6.3, "hole_masses_by_direction_mₑ": {"in the ab plane": 4.6, "along c": 23}, "hole_density_of_states_mass_mₑ": 18, "effective_density_of_valence_states_at_300_K_per_cm3": 2e+21, "valence_top_at": "H", "distance_to_the_next_valence_band_eV": 0.0}, "ground_state": {"method": "r²SCAN", "program": "dft", "energy_above_hull_meV_per_atom": 0, "magnetic_order": "none"}, "notes_on_the_results": {"notes": ["Two bands meet at the valence top, to within 5 meV."], "on_the_method": {"known_error": "We have no test on bands as narrow as its holes', whose masses depend strongly on the functional, and whose real carriers often hop as small polarons, while in our tests the electrons' masses of 12 semiconductors were 8% off HSE06's."}}, "run_times": {"this_property": ["r²SCAN single point with band energies, 2 runs (16 atoms, 75 k-points): 28 s (bands at 23 k-points) and 38 s (bands at 36 k-points) on 4 vCPUs (Intel Xeon).", "r²SCAN single point with band energies, 3 runs (16 atoms, 75 k-points): from 9 s (bands at 135 k-points) to 19 s (bands at 320 k-points) on 16 vCPUs (AMD EPYC), summing to 46 s.", "BoltzTraP2, band interpolation and Boltzmann transport (16 atoms, 7 bands, 154 irreducible k-points): 6 s on 4 vCPUs (Intel Xeon).", "Together these used 17 vCPU-minutes."]}}